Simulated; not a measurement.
{"title": "Ar dissolved in Ti₂AlC, between its sites and at its vacancies", "series": ["Ar in conducting carbides, at vacancies", "Ar in conducting carbides, between the sites", "Light impurities in Ti₂AlC, at Al vacancies", "Light impurities in Ti₂AlC, at C vacancies", "Light impurities in Ti₂AlC, at Ti vacancies", "Light impurities in Ti₂AlC, between the sites"], "method": "Plane-wave PAW DFT in VASP 6.6.1, in a neutral periodic cell of the ideal crystal, of fixed size, with no spin–orbit coupling. The supercells have no spin, though PBEsol tested the guest's main structures for a moment. The learned potentials PET-OMat-S 1.0 and PET-MAD-S 1.6 proposed structures and shaped the optimiser's steps, and give none of the values. r²SCAN relaxed them with quicker settings: a coarse 2×2×2 k-mesh, a smearing of 0.2 eV, a cutoff of 400 eV, and softer PAW datasets, some with fewer semicore shells. Those also gave the guest's force constants, by central differences with the host held still. Its final energies are single points at 500 eV, with the recommended or harder datasets, on a 5×5×4 mesh in the coarse mesh's density (Harris's energy), extrapolated from a smearing of 0.1 eV to none. For those each structure was given any symmetry that it had within 0.1 Å, and stretched to those datasets' lattice, which was relaxed at 800 eV. r²SCAN+rVV10, PBEsol and RPBE gave single points at those structures on the coarse mesh, stretched to each one's own lattice (for r²SCAN+rVV10 only to first order, by the pressure), and take r²SCAN's correction for the mesh and its force constants. Each relaxed its own gases and elements.", "search": "Each potential relaxed the guest from starts all over the crystal and within 2.8 Å of each vacancy, and shook the lowest forms. Forms with a neighbour of another element in the vacancy, and the guest at that neighbour's site, were also sought. r²SCAN screened the unlike low ones by single points, and relaxed the likeliest. A lower form can be missed, and the guest meets no other defect or guest. Twenty random cases were searched again, harder and from another seed but with the same potentials. They gave no lower interstitial, and one trap that was 0.04 eV lower. ", "definitions": "A solution energy is that of putting one guest atom in the crystal, in the lowest form found, and is positive where that costs energy. It's static unless it has the zero-point energies, of the guest and the gas alone. At a vacancy the guest may take the empty site or lie beside it, and the removed atom joins its own pure element (face-centred cubic Al; diamond; hexagonal close-packed Ti), so those energies are lower in a crystal that is poor in that element, and the sites are not for one equilibrium. A binding energy is that gained when an interstitial guest meets a vacancy that is already there. A solubility is the guests per host atom in equilibrium with 1 bar of each named gas, for an ideal gas and guests that don't meet. Above about −2 it only says how far the guest's activity must fall for the solution to be dilute, and any compound that the guest forms with the host would cap it. Values at a temperature count the guest's own harmonic vibrations and its equivalent places, but not the host's vibrations, expansion, melting or changes of phase, which can be worth a decade or two. A relaxation volume is the defect's swelling of the crystal at a fixed shape: the rise in the cell's pressure times its volume, over the bulk modulus for an even scaling of the perfect crystal. A free crystal's can differ much where the crystal is anisotropic or its atoms shift under pressure, and a small one even in sign. The strain energy is roughly what the even swelling would release, and hasn't been taken off.", "known_errors": "We found no sound measurement for this sort of guest and host, so these values are unchecked. In tests, a still finer mesh moved solution and binding energies by up to 0.07 eV (6%) in eight cases, harder datasets at 600 eV by up to 0.04 eV (1%) in six, and a self-consistent density moved five solution energies by up to 0.03 eV (1%). Seventeen metals' vacancies were within 3% of a second program's. The fine mesh's own correction can be 0.6 eV (20 to 60%), so the other methods, which borrow it, aren't wholly independent. The cell's size wasn't tested. Relaxation volumes come from the coarse mesh, and were up to 12% off for five interstitials, and probably about 20% for copper's vacancy, though one doubtful test gave 50%.", "host": {"name": "Ti₂AlC", "structure": "layered MAX phase", "space_group": "P6_3/mmc (194)", "r²SCAN lattice constants, Å": [3.057, 3.057, 13.713], "r²SCAN bulk modulus, under a uniform stretch with no relaxation, GPa": 170, "supercell": "128 sites, about 12 Å or more from their images", "formation energy, eV per atom": {"r²SCAN": -0.82, "r²SCAN+rVV10": -0.82, "PBEsol": -0.76, "RPBE": -0.73}, "r²SCAN mean Bader charges, e": {"Ti": 1.42, "Al": -0.82, "C": -2.02}}, "forms": {"as an interstitial": {"solution energy, eV": {"from Ar gas": {"static": {"r²SCAN": 5.82, "r²SCAN+rVV10": 5.66, "PBEsol": 5.5, "RPBE": 6.1}, "with zero-point energies": {"r²SCAN": 5.86, "r²SCAN+rVV10": 5.71, "PBEsol": 5.54, "RPBE": 6.15}}}, "agreement": "r²SCAN, r²SCAN+rVV10, PBEsol and RPBE put the static solution energy from Ar gas from 5.50 to 6.10 eV, a spread of 10% of r²SCAN's value.", "log₁₀ of the solubility in this form": {"under Ar": {"100 °C": {"r²SCAN": -86.3, "r²SCAN+rVV10": -84.3, "PBEsol": -82.0, "RPBE": -90.2}, "400 °C": {"r²SCAN": -51.2, "r²SCAN+rVV10": -50.0, "PBEsol": -48.8, "RPBE": -53.3}, "800 °C": {"r²SCAN": -34.8, "r²SCAN+rVV10": -34.1, "PBEsol": -33.3, "RPBE": -36.2}}}, "r²SCAN's lowest form": {"form": "The guest lies 1.76 Å from the nearest site, which is one of Al. Sites with no atom of their own within 0.7 Å: Al (1.8 Å from the guest), Al (1.8 Å from the guest), Al (1.8 Å from the guest). An atom of Al (2.6 Å from the guest) lies off the sites, or shares one. An atom of Al (2.6 Å from the guest) lies off the sites, or shares one. An atom of Al (2.6 Å from the guest) lies off the sites, or shares one.", "guest's nearest atoms' distances, Å": {"Ti": [2.35, 2.35], "Al": [2.59, 2.59, 2.59]}, "guest's Bader charge, e": -0.43, "guest's Bader volume, Å³": 17.4, "quanta of the guest's vibrations, meV": [25, 25, 39], "relaxation volume, Å³": 14.2, "strain energy of the fixed cell, eV": 0.06, "atoms around the guest (x y z from it, Å)": "Ti 0.00 0.00 2.35; Ti 0.00 0.00 -2.35; Al -2.25 -1.30 0.00; Al 2.25 -1.30 0.00; Al 0.00 2.59 0.00; Al 0.00 -3.52 0.00; Al -3.05 1.76 0.00; Al 3.05 1.76 0.00"}}, "at the Al vacancy": {"lone vacancy's formation energy, eV": {"r²SCAN": 3.06, "r²SCAN+rVV10": 3.17, "PBEsol": 3.02, "RPBE": 2.76}, "solution energy, with the making of the vacancy, eV": {"from Ar gas": {"static": {"r²SCAN": 5.18, "r²SCAN+rVV10": 5.07, "PBEsol": 4.84, "RPBE": 5.3}, "with zero-point energies": {"r²SCAN": 5.22, "r²SCAN+rVV10": 5.1, "PBEsol": 4.87, "RPBE": 5.33}}}, "binding energy, eV": {"static": {"r²SCAN": 3.69, "r²SCAN+rVV10": 3.76, "PBEsol": 3.68, "RPBE": 3.56}, "with zero-point energies": {"r²SCAN": 3.71, "r²SCAN+rVV10": 3.77, "PBEsol": 3.69, "RPBE": 3.57}}, "agreement": "r²SCAN, r²SCAN+rVV10, PBEsol and RPBE put the static binding energy from 3.56 to 3.76 eV, a spread of 5% of r²SCAN's value.", "log₁₀ of the vacancies per host atom that would trap half of the guests": {"100 °C": {"r²SCAN": -51.3, "r²SCAN+rVV10": -52.2, "PBEsol": -51.1, "RPBE": -49.5}, "400 °C": {"r²SCAN": -29.0, "r²SCAN+rVV10": -29.5, "PBEsol": -28.9, "RPBE": -28.0}, "800 °C": {"r²SCAN": -18.7, "r²SCAN+rVV10": -19.0, "PBEsol": -18.7, "RPBE": -18.1}}, "in r²SCAN": {"form": "The guest is on a site of Al, 0.42 Å from its centre.", "guest's nearest atoms' distances, Å": {"Ti": [2.63, 2.63, 2.63, 3.27, 3.27, 3.27], "Al": [3.3, 3.3, 3.3, 3.3, 3.3, 3.3]}, "guest's Bader charge, e": -0.27, "guest's Bader volume, Å³": 19.3, "quanta of the guest's vibrations, meV": [15, 23, 23], "relaxation volume, Å³": 5.1, "strain energy of the fixed cell, eV": 0.01, "atoms around the guest (x y z from it, Å)": "Ti 0.00 1.85 -1.87; Ti 1.60 -0.92 -1.87; Ti -1.60 -0.92 -1.87; Ti 0.00 1.84 2.71; Ti 1.59 -0.92 2.71; Ti -1.59 -0.92 2.71; Al 1.63 -2.84 0.43; Al -1.64 2.83 0.43; Al -1.63 -2.84 0.43; Al -3.27 0.01 0.43; Al 1.64 2.83 0.43; Al 3.27 0.01 0.43; C 1.53 0.88 -2.97; C -1.53 0.88 -2.97; C 0.00 -1.76 -2.97"}}, "at the C vacancy": {"lone vacancy's formation energy, eV": {"r²SCAN": 3.38, "r²SCAN+rVV10": 3.4, "PBEsol": 3.17, "RPBE": 3.0}, "solution energy, with the making of the vacancy, eV": {"from Ar gas": {"static": {"r²SCAN": 8.81, "r²SCAN+rVV10": 8.6, "PBEsol": 8.01, "RPBE": 9.0}, "with zero-point energies": {"r²SCAN": 8.87, "r²SCAN+rVV10": 8.66, "PBEsol": 8.07, "RPBE": 9.06}}}, "binding energy, eV": {"static": {"r²SCAN": 0.39, "r²SCAN+rVV10": 0.46, "PBEsol": 0.65, "RPBE": 0.1}, "with zero-point energies": {"r²SCAN": 0.38, "r²SCAN+rVV10": 0.45, "PBEsol": 0.64, "RPBE": 0.08}}, "agreement": "r²SCAN, r²SCAN+rVV10, PBEsol and RPBE put the static binding energy from 0.10 to 0.65 eV, a spread of 141% of r²SCAN's value.", "log₁₀ of the vacancies per host atom that would trap half of the guests": {"100 °C": {"r²SCAN": -5.5, "r²SCAN+rVV10": -6.5, "PBEsol": -9.1, "RPBE": -1.6}, "400 °C": {"r²SCAN": -3.2, "r²SCAN+rVV10": -3.7, "PBEsol": -5.2, "RPBE": -1.0}, "800 °C": {"r²SCAN": -2.1, "r²SCAN+rVV10": -2.5, "PBEsol": -3.4, "RPBE": -0.7}}, "in r²SCAN": {"form": "The guest is on a site of C, 0.0 Å from its centre.", "guest's nearest atoms' distances, Å": {"Ti": [2.34, 2.34, 2.34, 2.34, 2.34, 2.34]}, "guest's Bader charge, e": -0.57, "guest's Bader volume, Å³": 14.6, "quanta of the guest's vibrations, meV": [35, 38, 38], "relaxation volume, Å³": 5.6, "strain energy of the fixed cell, eV": 0.01, "atoms around the guest (x y z from it, Å)": "Ti 0.00 -1.96 -1.28; Ti -1.70 0.98 -1.28; Ti 1.70 0.98 -1.28; Ti -1.70 -0.98 1.28; Ti 1.70 -0.98 1.28; Ti 0.00 1.96 1.28; C 1.53 -2.65 0.00; C -1.53 2.65 0.00; C -1.53 -2.65 0.00; C -3.06 0.00 0.00; C 1.53 2.65 0.00; C 3.06 0.00 0.00"}}, "at the Ti vacancy": {"lone vacancy's formation energy, eV": {"r²SCAN": 4.54, "r²SCAN+rVV10": 4.66, "PBEsol": 4.5, "RPBE": 4.2}, "solution energy, with the making of the vacancy, eV": {"from Ar gas": {"static": {"r²SCAN": 6.53, "r²SCAN+rVV10": 6.44, "PBEsol": 6.22, "RPBE": 6.63}, "with zero-point energies": {"r²SCAN": 6.57, "r²SCAN+rVV10": 6.47, "PBEsol": 6.25, "RPBE": 6.67}}}, "binding energy, eV": {"static": {"r²SCAN": 3.82, "r²SCAN+rVV10": 3.89, "PBEsol": 3.78, "RPBE": 3.67}, "with zero-point energies": {"r²SCAN": 3.84, "r²SCAN+rVV10": 3.9, "PBEsol": 3.8, "RPBE": 3.69}}, "agreement": "r²SCAN, r²SCAN+rVV10, PBEsol and RPBE put the static binding energy from 3.67 to 3.89 eV, a spread of 6% of r²SCAN's value.", "log₁₀ of the vacancies per host atom that would trap half of the guests": {"100 °C": {"r²SCAN": -52.7, "r²SCAN+rVV10": -53.6, "PBEsol": -52.2, "RPBE": -50.7}, "400 °C": {"r²SCAN": -29.7, "r²SCAN+rVV10": -30.2, "PBEsol": -29.4, "RPBE": -28.6}, "800 °C": {"r²SCAN": -19.0, "r²SCAN+rVV10": -19.3, "PBEsol": -18.8, "RPBE": -18.3}}, "the lone vacancy, in r²SCAN": "Its lowest form found isn't the plain one. Site with no atom of its own within 0.7 Å: Al (2.9 Å from the emptied site). An atom of Al (0.1 Å from the emptied site) stands on a site of Ti.", "in r²SCAN": {"form": "The guest is on a site of Al, 0.43 Å from its centre. An atom of Al (3.3 Å from the guest) stands on a site of Ti.", "guest's nearest atoms' distances, Å": {"Ti": [2.59, 2.64, 2.64, 3.3, 3.3], "Al": [3.3, 3.3, 3.3, 3.3, 3.32, 3.32, 3.35]}, "guest's Bader charge, e": -0.26, "guest's Bader volume, Å³": 19.3, "quanta of the guest's vibrations, meV": [19, 20, 23], "relaxation volume, Å³": 4.1, "strain energy of the fixed cell, eV": 0.0, "atoms around the guest (x y z from it, Å)": "Ti -1.55 -0.89 -1.87; Ti 0.05 1.87 -1.86; Ti 1.64 -0.89 -1.86; Al 1.68 -2.81 0.44; Al -1.59 2.85 0.44; Ti 0.05 1.86 2.72; Ti 1.64 -0.89 2.72; Al -3.27 0.09 0.43; Al -1.56 -2.88 0.43; Al 1.67 2.84 0.44; Al 3.29 0.03 0.44; Al -1.60 -0.92 2.80; C -1.48 0.91 -2.96; C 0.05 -1.74 -2.96; C 1.57 0.91 -2.96"}}}, "run_times": ["a perfect crystal, relaxed in r²SCAN in VASP, 5 runs (1 to 8 atoms): 50 to 968 s each on 32 vCPUs (AMD EPYC).", "a perfect crystal, relaxed in PBEsol in VASP, 4 runs (1 to 8 atoms): 27 to 442 s each on 32 vCPUs (AMD EPYC).", "a perfect crystal, relaxed in RPBE in VASP, 4 runs (1 to 8 atoms): 27 to 431 s each on 32 vCPUs (AMD EPYC, Intel Xeon).", "a perfect crystal, relaxed in r²SCAN+rVV10 in VASP, 4 runs (1 to 8 atoms): 52 to 837 s each on 32 vCPUs (AMD EPYC).", "a reference gas, relaxed in r²SCAN in VASP, with its vibrations (1 atoms): 55 s on 16 vCPUs (AMD EPYC).", "a reference gas, relaxed in PBEsol in VASP, with its vibrations (1 atoms): 25 s on 16 vCPUs (Intel Xeon).", "a reference gas, relaxed in RPBE in VASP, with its vibrations (1 atoms): 31 s on 16 vCPUs (AMD EPYC).", "a reference gas, relaxed in r²SCAN+rVV10 in VASP, with its vibrations (1 atoms): 80 s on 16 vCPUs (Intel Xeon).", "single points in r²SCAN and r²SCAN+rVV10 in VASP, with Bader charges by critic2, and r²SCAN's levels on the fine mesh, 11 runs (127 to 129 atoms): 1,957 to 7,476 s each on 32 vCPUs (AMD EPYC, Intel Xeon).", "a PBEsol single point in VASP, on the coarse mesh, 11 runs (127 to 129 atoms): 731 to 1,115 s each on 16 vCPUs (AMD EPYC, Intel Xeon).", "a RPBE single point in VASP, on the coarse mesh, 11 runs (127 to 129 atoms): 830 to 1,222 s each on 16 vCPUs (AMD EPYC, Intel Xeon).", "a search for forms and paths with the learned potential PET-OMat-S 1.0, which only proposes structures (129 atoms): 724 s on 8 vCPUs (Intel Xeon).", "a search for forms and paths with the learned potential PET-MAD-S 1.6, which only proposes structures (129 atoms): 1,319 s on 8 vCPUs (AMD EPYC).", "the choice of the next runs, with any further paths from the learned potential PET-OMat-S 1.0, 16 runs: 3 to 408 s each on 4 vCPUs (AMD EPYC, Intel Xeon).", "a r²SCAN single point in VASP, to screen a proposed structure, 104 runs (127 to 129 atoms): 575 to 1,812 s each on 16 vCPUs (AMD EPYC, Intel Xeon).", "a r²SCAN relaxation in VASP, with the guest's force constants, 11 runs (128 to 129 atoms): 2,237 to 13,820 s each on 32 vCPUs (AMD EPYC, Intel Xeon).", "a r²SCAN search for a saddle in VASP, with the guest's force constants and a descent to its ends, 8 runs (129 atoms): 2,919 to 13,171 s each on 32 vCPUs (AMD EPYC, Intel Xeon).", "a r²SCAN search for a saddle in VASP, from an elastic band, with the guest's force constants and a descent to its ends (129 atoms): 7,513 s on 32 vCPUs (AMD EPYC).", "PBEsol single points in VASP, with and without spin, 5 runs (128 to 129 atoms): 1,856 to 2,983 s each on 16 vCPUs (AMD EPYC, Intel Xeon).", "a search for single sites' forms with the learned potential PET-MAD-S 1.6, which only proposes structures, 3 runs (127 atoms): 262 to 578 s each on 4 vCPUs (AMD EPYC).", "a search for single sites' forms with the learned potential PET-OMat-S 1.0, which only proposes structures, 6 runs (127 atoms): 17 to 530 s each on 4 vCPUs (AMD EPYC, Intel Xeon).", "a r²SCAN relaxation in VASP, 3 runs (127 atoms): 883 to 1,809 s each on 32 vCPUs (AMD EPYC).", "a search for the guest's forms at a vacancy with the learned potential PET-OMat-S 1.0, which only proposes structures, 6 runs (128 atoms): 166 to 367 s each on 8 vCPUs (AMD EPYC, Intel Xeon).", "a search for the guest's forms at a vacancy with the learned potential PET-MAD-S 1.6, which only proposes structures, 3 runs (128 atoms): 204 to 332 s each on 8 vCPUs (AMD EPYC)."]}